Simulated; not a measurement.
{"formula": "Nb6O", "space_group": "C2/m", "property": "orbital make-up of the electronic states", "method": {"name": "r²SCAN, with Löwdin's projections of the states", "program": "our DFT code", "known_error": "In our tests on 61 crystals, our DFT code and VASP agreed within 0.05 eV on a centre and 1 point on a share nine times in ten, but another choice of orbitals often changes a share by 10 to 60% of itself, and typically moves a centre by 0.1 eV, or by 0.3 for an early metal's d and 0.7 for a metal's p."}, "notes": ["Our DFT code projects the states on free atoms' orbitals, made orthogonal by Löwdin's method, and our own script averages over energy, so counts and shares are approximate.", "A shell's centre is the mean energy of the middle 80% of its filled states, over all its element's atoms, and its marks are the means around their 10% and 90% points. Its count includes its share of the bonds, so a formally empty shell has one too.", "What a shell has below the lowest energy that is counted, as in the 2s bands of N, O and F, is left out, so its count can be short.", "Energies are from the Fermi level, and states are counted down to −12 eV. A shell may have gaps between its marks, so its centre is a mean and needn't be a level. Weight in a distant band can pull a mark far out, and the centre too.", "Densities of states are of both spins, and are converged to about 5%, except beside narrow peaks and in dips. Those at the Fermi level are averaged over about 0.1 eV, so beside a steep edge they take in its tail.", "The rest of the states lies in shells that aren't named, such as most elements' outer s, or in no orbital, as between the atoms. Most metals' empty p shells aren't projected on, so their neighbours' counts and shares take in part of that weight."], "structure": {"cell": {"a": 4.896, "b": 9.68, "c": 4.883, "beta": 96.1}, "sites": [["Nb", "4i", 0.2865, 0, 0.7164], ["Nb", "8j", 0.2416, 0.1653, 0.2432], ["O", "2a", 0, 0, 0]], "relaxed_in": "r²SCAN", "starting_structure": "a guess, made by putting other elements into another crystal's structure, and relaxing or resizing it with learned potentials"}, "values": {"filled_shells": {"Nb 4d": {"electrons_per_atom": 4.1, "centre_eV": -1.88, "lower_mark_eV": -4.1, "upper_mark_eV": -0.5}, "O 2p": {"electrons_per_atom": 4.8, "centre_eV": -7.84, "lower_mark_eV": -8.0, "upper_mark_eV": -5.7}}, "states_at_the_fermi_level_per_eV_per_atom": 0.62, "mean_states_per_eV_per_atom_in_ranges_from_the_fermi_level": {"−1.5 to 0 eV": 1.05, "−0.3 to 0 eV": 0.75, "0 to 0.3 eV": 0.48, "0 to 1.5 eV": 0.62}, "shares_at_the_fermi_level_percent": {"Nb 4d": 87, "O 2p": 1, "the rest": 13}, "states_at_the_fermi_level_per_eV_per_atom_of_its_element": {"Nb 4d": 0.62, "O 2p": 0.038}}, "ground_state": {"method": "r²SCAN", "program": "our DFT code", "energy_above_hull_meV_per_atom": 12, "magnetic_order": "none"}, "notes_on_the_results": {"notes": ["Within 1.5 eV of the Fermi level the density of states, per eV and atom and averaged over about 0.1 eV, is highest (1.23) at −1.00 eV. Within 1.5 eV of the Fermi level it is lowest (0.45) at +0.20 eV."]}, "run_times": {"this_property": ["Our DFT code, r²SCAN single point with density of states (7 atoms, 8×8×8 k-mesh, 3,150-point k-mesh for the density of states): 29 s on 16 vCPUs (AMD EPYC)."]}}